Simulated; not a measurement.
{"formula": "FrAlCl4", "space_group": "Pnma", "property": "Bader charges", "method": {"name": "r²SCAN+rVV10, with Bader's analysis of the density", "program": "our DFT code", "known_error": "In our tests on over 100 crystals, our DFT code's and VASP's mean charges of an element differed by 0.01 e in the median, and by about 0.3 e at most, in perchlorates, where our DFT code's match a calculation with all the electrons."}, "notes": ["A Bader charge is not an oxidation state: in a salt it's usually smaller, and in an alloy it also counts how the atoms share the space.", "Our own script averages the atoms' charges, and gives any maximum of the density on a bond between two like atoms of a non-metal or metalloid to those atoms.", "The values leave out spin–orbit coupling.", "The remaining notes are on the crystal's structure and ground state.", "Nearly all the compounds of Fr from which the hull is built are copies of like elements' compounds, so a missing competing phase is likelier than usual.", "The gap of a halide in r²SCAN+rVV10 is typically 25 to 35% too narrow, by our tests."], "values": {"mean_charges_e": {"Fr": 0.91, "Al": 2.46, "Cl": -0.84}, "mean_basin_volumes_Å3": {"Fr": 42.8, "Al": 4.5, "Cl": 36.0}}, "structure": {"cell": {"a": 11.79, "b": 7.024, "c": 9.272}, "sites": [["Fr", "4c", 0.179, 0.25, 0.1718], ["Al", "4c", 0.0754, 0.25, 0.6946], ["Cl", "4c", 0.2233, 0.25, 0.5598], ["Cl", "4c", 0.4209, 0.25, 0.9263], ["Cl", "8d", 0.0838, 0.0045, 0.8322]], "relaxed_in": "r²SCAN+rVV10", "starting_structure": "a guess, made by putting other elements into another crystal's structure, with its cell estimated from like compounds, by learned potentials and a fit to DFT's volumes"}, "ground_state": {"method": "r²SCAN+rVV10", "program": "our DFT code", "energy_above_hull_meV_per_atom": 0, "magnetic_order": "none"}, "run_times": {"this_property": ["Our DFT code, r²SCAN+rVV10 single point with Bader charges (24 atoms, 48 k-points): 34 s on 16 vCPUs (Intel Xeon)."]}}